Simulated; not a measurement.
{"property": "nucleation of a metal on a surface: a small cluster, flat against heaped", "metal": "Fe", "atoms": 3, "substrate": "monolayer MoS₂", "series": ["Fe clusters on monolayer MoS₂, by the number of atoms", "Clusters of 3 atoms on monolayer MoS₂, by the metal", "Clusters of 3 Fe atoms, by the substrate"], "slab": "It's one free-standing layer. Its cell has 48 atoms.", "method": "Plane-wave PAW DFT in our DFT code, with a dipole correction, a 2×2 k-mesh and 0.03 eV of Gaussian smearing, from which the energies are extrapolated to none. r²SCAN+rVV10 (cutoff 510 eV) chose the structures. PBEsol (420 eV) and rev-vdW-DF2 (420 eV) relaxed those again wherever they give a value, with no wider search. Each of these has its own lattice constant. In our DFT code each final energy had a search for lower electronic states with collinear spins, which doesn't try every magnetic order. There is no spin–orbit, zero-point or thermal term, and no vibrations were calculated. The free atom is in each method's lowest state, which needn't be the real atom's.", "search": "The learned potentials PET-MAD-S v1.6.0 and PET-OMat-S v1.0.0 (with D3) and a third one relaxed 370 random, grown and altered starts, and any that split or came within 4.3 Å of its periodic image was dropped. r²SCAN+rVV10 at 450 eV on a 1×1 k-mesh shifted off Γ began to relax 19 of their low structures, and went on with 7, of which 3 had the full settings. A potential also chose some of the relaxations' steps, but every structure here ends on DFT's own forces (at most 0.06 eV/Å, or 0.08 in the other relaxed methods).", "definitions": "A cluster is heaped if an atom sits on top of others, or stands over 1.2 Å above one and clearly further from the slab, so an upright one counts. Any other is called flat, and can be tilted, puckered or even three-dimensional. Either may be a saddle. One under which a bond of the slab has parted counts apart, as reacted. Reactions, alloying and defects weren't searched for. But for their difference, the energies are of the lower of flat and heaped, and a positive binding is a gain.", "known_errors": "This method missed our own marks against measurements. In r²SCAN+rVV10, dimers' binding on metals had a median error of 47% (0.09 eV; always guessing the measured median gives 34%), too strong in 6 of 14, with the right sign in 10 of 11 changes over 0.1 eV. Lone atoms' binding, nearly all on metals, had a median error of 26% (0.53 eV; always guessing the measured median gives 15%), too strong in 21 of 26, with the right sign in 48 of 62 changes over 0.1 eV. Whether the flat cluster of six is the lower gave the observed wetting in 50 of 59 pairs, and wrongly said 'wets' in 9 and 'does not wet' in 0, while guessing that metals alone are wetted gets 50. No nitride, silica or passivated face was among these. A search of twice the effort from another seed, on 25 random pairs of this sort, ended over 0.1 eV lower for 8 of 129 structures and as much higher for 1 (by at most 1.2 eV, or 11% of that one's binding against free atoms). It found 6 forms that the first hadn't, and missed 3. With a denser mesh (and a metal one layer thicker) or a wider sheet, the binding per atom of 12 clusters of four against free atoms moved by at most 0.09 eV (2%). Heaped less flat moved by at most 0.11 eV (10% of its mean size), but for one case whose new search missed the lowest heap, by 2.0 eV.", "doubts": ["Some of these results are doubtful; see the notes after them."], "energies_eV": {"heaped less flat, for the whole cluster (positive if flat is lower)": {"r²SCAN+rVV10": 0.3, "rev-vdW-DF2": -0.07}, "binding per atom, against lone adatoms": {"r²SCAN+rVV10": 0.46, "PBEsol": 0.45, "rev-vdW-DF2": 0.48}, "binding of the last atom, against a lone adatom": {"r²SCAN+rVV10": 1.06, "PBEsol": 0.72, "rev-vdW-DF2": 0.88}, "energy per atom over the bulk metal": {"r²SCAN+rVV10": 2.36, "PBEsol": 2.33, "rev-vdW-DF2": 2.27}, "binding per atom, against free atoms": {"r²SCAN+rVV10": 2.53, "PBEsol": 3.33, "rev-vdW-DF2": 2.76}}, "agreement_on_the_sign": {"heaped less flat, for the whole cluster (positive if flat is lower)": "the methods disagree", "binding per atom, against lone adatoms": "all 3 methods agree"}, "changes_of_form": ["In PBEsol the heaped cluster became flat."], "reacted_over_the_lowest_intact_in_r²SCAN+rVV10_eV": -2.66, "structures_in_r²SCAN+rVV10": {"surface_cell_ang": [[12.69, 0.0], [6.34, 10.99]], "flat": {"shape": "planar", "raised_atoms": 0, "distances_between_neighbours_ang": [2.39, 2.48, 2.49], "each_atom's_nearest_in_the_slab_ang": ["S 2.19, S 2.19, S 2.44", "S 2.20, S 2.25", "S 2.21, S 2.25"], "heights_over_the_clean_slab's_highest_atom_but_H_ang": [1.31, 1.43, 1.44], "largest_move_of_a_slab_atom_but_H_ang": 0.09, "bader_charge_e": 1.58, "atoms'_Hirshfeld_moments_muB": [2.7, 3.0, 3.0], "moment_of_the_cell_muB": 8.0, "highest_filled_and_lowest_empty_level_on_the_mesh_from_the_vacuum_eV": [-4.26, -3.83], "binding_within_the_cluster_lifted_off_and_frozen_eV": 4.05, "binding_of_that_frozen_cluster_to_the_slab_eV": 3.52, "distance_to_its_periodic_image_ang": 10.2, "atoms_from_its_middle_ang": ["Fe 0.00 -1.45 -0.08", "Fe 1.20 0.73 0.04", "Fe -1.20 0.72 0.05"], "nearest_slab_atoms_ang": ["S 1.66 -0.88 -1.39", "S -1.67 -0.88 -1.39", "S -0.01 2.00 -1.37", "S -0.01 -3.56 -1.32", "S 3.15 1.90 -1.34", "S -3.17 1.91 -1.34", "Mo -0.01 -1.76 -2.99", "Mo 1.59 1.00 -2.96", "Mo -1.60 1.00 -2.96"]}, "heaped": {"shape": "planar", "raised_atoms": 1, "distances_between_neighbours_ang": [2.33, 2.33, 2.47], "each_atom's_nearest_in_the_slab_ang": ["S 3.54", "S 2.13, S 2.22", "S 2.13, S 2.22"], "heights_over_the_clean_slab's_highest_atom_but_H_ang": [3.24, 1.28, 1.28], "largest_move_of_a_slab_atom_but_H_ang": 0.18, "bader_charge_e": 1.11, "atoms'_Hirshfeld_moments_muB": [3.6, 2.5, 2.5], "moment_of_the_cell_muB": 8.0, "highest_filled_and_lowest_empty_level_on_the_mesh_from_the_vacuum_eV": [-4.22, -3.76], "binding_within_the_cluster_lifted_off_and_frozen_eV": 4.21, "binding_of_that_frozen_cluster_to_the_slab_eV": 3.07, "distance_to_its_periodic_image_ang": 10.2, "atoms_from_its_middle_ang": ["Fe -0.15 0.09 1.30", "Fe 0.69 1.03 -0.65", "Fe -0.54 -1.11 -0.65"], "nearest_slab_atoms_ang": ["S 1.11 -0.64 -1.92", "S -2.27 -0.51 -1.89", "S -0.69 2.23 -1.89", "S -0.61 -3.28 -1.86", "S 2.54 2.17 -1.86", "Mo -0.64 -1.47 -3.49", "Mo 0.96 1.29 -3.49"]}, "reacted": {"shape": "planar", "distances_between_neighbours_ang": [2.35, 2.36, 2.37], "each_atom's_nearest_in_the_slab_ang": ["S 2.24, S 2.33, S 2.36", "S 2.26, S 2.35, S 2.38", "S 2.26, S 2.32, S 2.39"], "heights_over_the_clean_slab's_highest_atom_but_H_ang": [1.06, 0.93, 0.99], "slab_bonds_parted": {"Mo–S": 3}, "largest_move_of_a_slab_atom_but_H_ang": 2.79, "bader_charge_e": 1.98, "atoms'_Hirshfeld_moments_muB": [3.0, 3.0, 3.0], "moment_of_the_cell_muB": 10.0, "highest_filled_and_lowest_empty_level_on_the_mesh_from_the_vacuum_eV": [-4.88, -4.54], "distance_to_its_periodic_image_ang": 10.3, "atoms_from_its_middle_ang": ["Fe 1.15 -0.74 0.07", "Fe -1.20 -0.63 -0.06", "Fe 0.06 1.36 0.00"], "nearest_slab_atoms_ang": ["S -0.07 0.00 1.79", "S 1.59 2.78 -1.02", "S 1.49 -2.77 -1.03", "S -3.23 0.01 -1.06", "S 3.09 0.05 -1.02", "S -1.62 -2.76 -1.03", "S -1.62 2.70 -1.05", "Mo -1.66 -0.96 -2.66", "Mo 1.49 -0.89 -2.58", "Mo 0.00 1.85 -2.63"]}}, "lone_adatom": {"binding_against_the_free_atom_eV": {"r²SCAN+rVV10": 2.07, "PBEsol": 2.87, "rev-vdW-DF2": 2.28}, "in_r²SCAN+rVV10": {"each_atom's_nearest_in_the_slab_ang": ["S 2.14, S 2.14, S 2.14"], "heights_over_the_clean_slab's_highest_atom_but_H_ang": [1.0], "largest_move_of_a_slab_atom_but_H_ang": 0.16, "bader_charge_e": 0.72, "atoms'_Hirshfeld_moments_muB": [2.4], "moment_of_the_cell_muB": 2.0, "highest_filled_and_lowest_empty_level_on_the_mesh_from_the_vacuum_eV": [-4.88, -3.93]}}, "free_atom's_unpaired_electrons": {"r²SCAN+rVV10": 4.0, "PBEsol": 4.0, "rev-vdW-DF2": 4.0, "HSE06+D3(BJ)": 4.0, "r²SCAN+rVV10 in VASP": 4.0}, "bulk_metal_cohesive_energy_eV": {"r²SCAN+rVV10": 4.88, "PBEsol": 5.66, "rev-vdW-DF2": 5.03}, "clean_slab_in_r²SCAN+rVV10": {"band_edges_from_the_vacuum_on_a_3x3_mesh_through_Gamma_eV": [-6.16, -4.39]}, "other_runs": "Those of the lone adatom, the clean slab and the other references are in this pair's record of two atoms, and each smaller cluster's in its own.", "notes_on_the_results": {"doubts": ["With 2 and 3 Fe a reacted structure lies lower in r²SCAN+rVV10, so the intact ones that the energies use are only metastable."]}, "run_times": ["relaxations with a learned potential, and not DFT, 4 runs (51 atoms): 1 to 12 s each on one shared H100.", "search for a cluster's structures on the learned potential PET-MAD-S v1.6.0 (51 atoms): 186 s on 8 vCPUs (Intel Xeon).", "search for a cluster's structures on the learned potential PET-OMat-S v1.0.0 (51 atoms): 299 s on 8 vCPUs (AMD EPYC).", "r²SCAN+rVV10 points of a first look at a cluster, in our DFT code, 8 runs (51 atoms): 137 to 448 s each on 8 vCPUs (AMD EPYC 9755, Intel Xeon).", "r²SCAN+rVV10 points of a first look at a cluster (first steps chosen on PET-MAD-S v1.6.0, corrected to them), in our DFT code, 9 runs (51 atoms): 135 to 280 s each on 8 vCPUs (AMD EPYC 9755, Intel Xeon).", "r²SCAN+rVV10 points of a first look at a cluster (first steps chosen on PET-OMat-S v1.0.0, corrected to them), in our DFT code, 2 runs (51 atoms): 204 to 224 s each on 8 vCPUs (AMD EPYC 9755).", "r²SCAN+rVV10 points that relax a cluster, in our DFT code, 3 runs (51 atoms): 228 to 321 s each on 8 vCPUs (AMD EPYC 9755).", "r²SCAN+rVV10 points that relax a cluster (first steps chosen on PET-MAD-S v1.6.0, corrected to them), in our DFT code, 4 runs (51 atoms): 293 to 1,783 s each on 8 vCPUs (AMD EPYC 9755, Intel Xeon).", "r²SCAN+rVV10 points that relax a cluster, with the search for lower states, in our DFT code, 2 runs (51 atoms): 963 to 1,373 s each on 16 vCPUs (AMD EPYC 9755, Intel Xeon).", "r²SCAN+rVV10 points that relax a cluster, with the search for lower states (first steps chosen on PET-MAD-S v1.6.0, corrected to them), in our DFT code (51 atoms): 663 s on 16 vCPUs (Intel Xeon).", "PBEsol points that relax a cluster, with the search for lower states, in our DFT code, 2 runs (51 atoms): 366 to 957 s each on 16 vCPUs (Intel Xeon, Intel Xeon Platinum 8488C).", "rev-vdW-DF2 points that relax a cluster, with the search for lower states, in our DFT code, 3 runs (51 atoms): 208 to 857 s each on 16 vCPUs (AMD EPYC, Intel Xeon).", "r²SCAN+rVV10 single points of a cluster lifted off its slab, with the search for lower states, in our DFT code, 2 runs (3 atoms): 345 to 504 s each on 8 vCPUs (AMD EPYC 9755)."]}